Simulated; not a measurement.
{"material": "ScRu", "structure_type": "space group Pm-3m", "space_group": "Pm-3m (221)", "method": "Plane-wave PAW DFT, on a perfect, fully ordered crystal. r²SCAN, PBEsol and RPBE each relaxed it at 0 K within its space group, and searched its primitive cell for a lower electronic or magnetic state. Each keeps its own lattice. The main method is r²SCAN, whose lattice and moments any further method takes, with no such search. Spin–orbit coupling is left out unless it's named. The values are thermal means at 295 K over the interpolated bands' Fermi surface, of both spins. ρλ is the resistivity times the mean free path if every state has the same path, and at equal specularity and reflection a lower one usually means that walls and grain boundaries cost less. Its mean is that of the mean conductivity. The ballistic conductance is per area of the named plane. Sheets are counted in the double-zone scheme where the space group sticks bands together. A separate HSE06 run did search for a lower state, and the doubts give its result. These values have no lab check of their own.", "conventional_cell_by_method": {"r²SCAN": {"a_A": 3.1935}, "PBEsol": {"a_A": 3.1671}, "RPBE": {"a_A": 3.2384}}, "primitive_cell_in_r²SCAN": {"vectors_A": [[3.1935, 0.0, 0.0], [0.0, 3.1935, 0.0], [0.0, 0.0, 3.1935]], "fractional_sites": [["Sc", 0.0, 0.0, 0.0], ["Ru", 0.5, 0.5, 0.5]]}, "by_method": {"r²SCAN": {"rho_lambda_1e-16_ohm_m2": 6.52, "ballistic_conductance_1e15_S_m2": {"(001)": 1.03, "(110)": 1.17, "(111)": 1.22, "mean over all planes": 1.15}, "area_of_both_spins_per_A2": 46.9, "mean_speed_1e5_m_s": 7.67, "states_per_eV_and_atom": 0.732}, "PBEsol": {"rho_lambda_1e-16_ohm_m2": 6.14, "ballistic_conductance_1e15_S_m2": {"(001)": 1.11, "(110)": 1.24, "(111)": 1.28, "mean over all planes": 1.22}, "area_of_both_spins_per_A2": 49.8, "mean_speed_1e5_m_s": 7.17, "states_per_eV_and_atom": 0.913}, "RPBE": {"rho_lambda_1e-16_ohm_m2": 6.45, "ballistic_conductance_1e15_S_m2": {"(001)": 1.04, "(110)": 1.18, "(111)": 1.23, "mean over all planes": 1.16}, "area_of_both_spins_per_A2": 47.4, "mean_speed_1e5_m_s": 6.8, "states_per_eV_and_atom": 0.967}, "r²SCAN with spin–orbit coupling": {"rho_lambda_1e-16_ohm_m2": 6.62, "ballistic_conductance_1e15_S_m2": {"(001)": 1.03, "(110)": 1.15, "(111)": 1.2, "mean over all planes": 1.13}, "area_of_both_spins_per_A2": 46.2, "mean_speed_1e5_m_s": 7.54, "states_per_eV_and_atom": 0.75}, "LAK": {"rho_lambda_1e-16_ohm_m2": 6.71, "ballistic_conductance_1e15_S_m2": {"(001)": 1.0, "(110)": 1.14, "(111)": 1.19, "mean over all planes": 1.12}, "area_of_both_spins_per_A2": 45.6, "mean_speed_1e5_m_s": 7.83, "states_per_eV_and_atom": 0.667}, "TASK": {"rho_lambda_1e-16_ohm_m2": 6.56, "ballistic_conductance_1e15_S_m2": {"(001)": 1.02, "(110)": 1.16, "(111)": 1.22, "mean over all planes": 1.14}, "area_of_both_spins_per_A2": 46.6, "mean_speed_1e5_m_s": 8.33, "states_per_eV_and_atom": 0.665}, "HSE06": {"rho_lambda_1e-16_ohm_m2": 7.26, "ballistic_conductance_1e15_S_m2": {"(001)": 0.916, "(110)": 1.05, "(111)": 1.1, "mean over all planes": 1.03}, "area_of_both_spins_per_A2": 42.1, "mean_speed_1e5_m_s": 9.47, "states_per_eV_and_atom": 0.457}}, "mean_rho_lambda": {"range_across_methods_as_percent_of_their_mean": 17.0, "over_copper's_in_the_same_functional": {"r²SCAN": 0.993, "PBEsol": 0.942, "RPBE": 0.932, "r²SCAN with spin–orbit coupling": 1.0, "LAK": 1.02, "TASK": 0.998, "HSE06": 1.1}}, "sheets_in_r²SCAN_at_0_K_with_at_least_1_percent_of_the_area": [{"copies": 1, "form": "open", "percent_of_the_area": 57.0, "mean_speed_1e5_m_s": 7.91}, {"copies": 1, "form": "open", "percent_of_the_area": 33.0, "mean_speed_1e5_m_s": 8.75}, {"copies": 3, "form": "closed, around holes", "percent_of_the_area": 9.8, "mean_speed_1e5_m_s": 2.85}], "percent_of_the_projected_states_within_0.1_eV_of_the_Fermi_level_in_r²SCAN": {"Sc s": 9, "Sc p": 2, "Sc d": 27, "Ru s": 4, "Ru p": 4, "Ru d": 53}, "notes_on_the_results": {"doubts": ["In HSE06 the program warned of a possible lower state, with a gap or unpaired spins, though true metals can get that warning too. A search of the primitive cell found none."]}, "run_times": ["r²SCAN relaxation of the crystal, with a search for lower electronic states, in the DFT code (2 atoms): 21 s on 32 vCPUs (Intel Xeon).", "PBEsol relaxation of the crystal, with a search for lower electronic states, in the DFT code (2 atoms): 17 s on 32 vCPUs (Intel Xeon).", "RPBE relaxation of the crystal, with a search for lower electronic states, in the DFT code (2 atoms): 35 s on 32 vCPUs (Intel Xeon).", "r²SCAN Fermi surface, in the DFT code (2 atoms): 7 s on 16 vCPUs (AMD EPYC).", "PBEsol Fermi surface, in the DFT code (2 atoms): 6 s on 16 vCPUs (AMD EPYC).", "RPBE Fermi surface, in the DFT code (2 atoms): 10 s on 16 vCPUs (Intel Xeon).", "r²SCAN with spin–orbit coupling Fermi surface, in the DFT code (2 atoms): 9 s on 16 vCPUs (AMD EPYC).", "LAK Fermi surface, in the DFT code (2 atoms): 6 s on 16 vCPUs (AMD EPYC).", "TASK Fermi surface, in the DFT code (2 atoms): 7 s on 16 vCPUs (AMD EPYC).", "HSE06 Fermi surface, in the DFT code (2 atoms): 36 s on 16 vCPUs (Intel Xeon).", "HSE06 Fermi surface after a search for lower electronic states, in the DFT code (2 atoms): 42 s on 16 vCPUs (Intel Xeon)."]}